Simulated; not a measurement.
{"property": "nucleation of a metal on a surface: a small cluster, flat against heaped", "metal": "Zn", "atoms": 3, "substrate": "α-cristobalite SiO₂(101) with 4.9 single silanols per nm²", "series": ["Zn clusters on α-cristobalite SiO₂(101) with 4.9 single silanols per nm², by the number of atoms", "Clusters of 3 atoms on α-cristobalite SiO₂(101) with 4.9 single silanols per nm², by the metal", "Clusters of 3 Zn atoms, by the substrate"], "slab": "The slab was cut from the bulk crystal, with two sheets of tetrahedra. Its lowest layers are held at the bulk's places, and their cut bonds are capped with H. Its top was annealed with the learned potential PET-MAD-S 1.6, and r²SCAN+rVV10 then chose among several forms. Its cell has 112 atoms.", "method": "Plane-wave PAW DFT, with a dipole correction, a 2×2 k-mesh and 0.03 eV of Gaussian smearing, from which the energies are extrapolated to none. r²SCAN+rVV10 (cutoff 570 eV) chose the structures. PBEsol (510 eV) and rev-vdW-DF2 (510 eV) relaxed those again wherever they give a value, with no wider search. All are on r²SCAN+rVV10's lattice. In the DFT code each final energy had a search for lower electronic states with collinear spins, which doesn't try every magnetic order. There is no spin–orbit, zero-point or thermal term, and no vibrations were calculated. The free atom is in each method's lowest state, which needn't be the real atom's.", "search": "The learned potentials PET-MAD-S v1.6.0 and PET-OMat-S v1.0.0 (with D3) and a third one relaxed 410 random, grown and altered starts, and any that split or came within 4.3 Å of its periodic image was dropped. r²SCAN+rVV10 at 450 eV on a 1×1 k-mesh shifted off Γ began to relax 15 of their low structures, and went on with 9, of which 2 had the full settings. A potential also chose some of the relaxations' steps, but every structure here ends on DFT's own forces (at most 0.06 eV/Å, or 0.08 in the other relaxed methods).", "definitions": "A cluster is heaped if an atom sits on top of others, or stands over 1.2 Å above one and clearly further from the slab, so an upright one counts. Any other is called flat, and can be tilted, puckered or even three-dimensional. Either may be a saddle. One under which a bond of the slab has parted counts apart, as reacted. Reactions, alloying and defects weren't searched for. But for their difference, the energies are of the lower of flat and heaped, and a positive binding is a gain.", "known_errors": "This method missed our own marks against measurements. In r²SCAN+rVV10, dimers' binding on metals had a median error of 47% (0.09 eV; always guessing the measured median gives 34%), too strong in 6 of 14, with the right sign in 10 of 11 changes over 0.1 eV. Lone atoms' binding, nearly all on metals, had a median error of 26% (0.53 eV; always guessing the measured median gives 15%), too strong in 21 of 26, with the right sign in 48 of 62 changes over 0.1 eV. Whether the flat cluster of six is the lower gave the observed wetting in 50 of 59 pairs, and wrongly said 'wets' in 9 and 'does not wet' in 0, while guessing that metals alone are wetted gets 50. No nitride, silica or passivated face was among these. A search of twice the effort from another seed, on 25 random pairs of this sort, ended over 0.1 eV lower for 8 of 129 structures and as much higher for 1 (by at most 1.2 eV, or 11% of that one's binding against free atoms). It found 6 forms that the first hadn't, and missed 3. With a denser mesh (and a metal one layer thicker) or a wider sheet, the binding per atom of 12 clusters of four against free atoms moved by at most 0.09 eV (2%). Heaped less flat moved by at most 0.11 eV (10% of its mean size), but for one case whose new search missed the lowest heap, by 2.0 eV.", "energies_eV": {"binding per atom, against lone adatoms": {"r²SCAN+rVV10": 0.16, "PBEsol": 0.19, "rev-vdW-DF2": 0.05}, "binding of the last atom, against a lone adatom": {"r²SCAN+rVV10": 0.34, "PBEsol": 0.42, "rev-vdW-DF2": 0.12}, "energy per atom over the bulk metal": {"r²SCAN+rVV10": 1.37, "PBEsol": 1.33, "rev-vdW-DF2": 0.93}, "binding per atom, against free atoms": {"r²SCAN+rVV10": 0.32, "PBEsol": 0.25, "rev-vdW-DF2": 0.17}}, "agreement_on_the_sign": {"binding per atom, against lone adatoms": "all 3 methods agree"}, "forms_not_found": {"heaped": "Of the heaped structures that r²SCAN+rVV10 followed, 7 became flat."}, "structures_in_r²SCAN+rVV10": {"surface_cell_ang": [[12.86, 0.0], [-2.05, 12.69]], "flat": {"shape": "planar", "raised_atoms": 0, "distances_between_neighbours_ang": [2.67, 2.7, 2.8], "each_atom's_nearest_in_the_slab_ang": ["O 3.28", "H 2.81", "H 2.80, H 2.81, O 2.83"], "heights_over_the_clean_slab's_highest_atom_but_H_ang": [1.73, 1.48, 1.45], "largest_move_of_a_slab_atom_but_H_ang": 0.4, "bader_charge_e": 0.13, "atoms'_Hirshfeld_moments_muB": [0.0, 0.0, 0.0], "moment_of_the_cell_muB": 0.0, "highest_filled_and_lowest_empty_level_on_the_mesh_from_the_vacuum_eV": [-5.48, -2.44], "binding_within_the_cluster_lifted_off_and_frozen_eV": 0.46, "binding_of_that_frozen_cluster_to_the_slab_eV": 0.49, "distance_to_its_periodic_image_ang": 10.1, "atoms_from_its_middle_ang": ["Zn 0.25 -1.49 0.18", "Zn -1.51 0.53 -0.08", "Zn 1.26 0.96 -0.10"], "nearest_slab_atoms_ang": ["H -0.47 2.93 -1.11", "H 2.54 3.21 -1.20", "O 3.38 0.20 -1.82", "O -0.84 -1.00 -2.87", "H 4.27 0.39 -1.51"]}}, "lone_adatom": {"binding_against_the_free_atom_eV": {"r²SCAN+rVV10": 0.16, "PBEsol": 0.07, "rev-vdW-DF2": 0.12}, "in_r²SCAN+rVV10": {"each_atom's_nearest_in_the_slab_ang": ["H 3.15, O 3.47, O 3.56, O 3.57, O 3.62"], "heights_over_the_clean_slab's_highest_atom_but_H_ang": [1.18], "largest_move_of_a_slab_atom_but_H_ang": 0.13, "bader_charge_e": 0.05, "atoms'_Hirshfeld_moments_muB": [0.0], "moment_of_the_cell_muB": 0.0, "highest_filled_and_lowest_empty_level_on_the_mesh_from_the_vacuum_eV": [-6.06, -1.5]}}, "free_atom's_unpaired_electrons": {"r²SCAN+rVV10": 0.0, "PBEsol": 0.0, "rev-vdW-DF2": 0.0, "HSE06+D3(BJ)": 0.0}, "bulk_metal_cohesive_energy_eV": {"r²SCAN+rVV10": 1.69, "PBEsol": 1.58, "rev-vdW-DF2": 1.1}, "clean_slab_in_r²SCAN+rVV10": {"band_edges_from_the_vacuum_on_a_2x2_mesh_through_Gamma_eV": [-8.31, -1.59]}, "other_runs": "Those of the lone adatom, the clean slab and the other references are in this pair's record of two atoms, and each smaller cluster's in its own.", "run_times": ["relaxations with a learned potential, and not DFT, 3 runs (115 atoms): 1 to 20 s each on one shared H100.", "search for a cluster's structures on the learned potential PET-MAD-S v1.6.0 (115 atoms): 996 s on 8 vCPUs (AMD EPYC).", "search for a cluster's structures on the learned potential PET-OMat-S v1.0.0 (115 atoms): 1,483 s on 8 vCPUs (AMD EPYC).", "r²SCAN+rVV10 points of a first look at a cluster, in the DFT code, 3 runs (115 atoms): 146 to 250 s each on 8 vCPUs (AMD EPYC 9755, Intel Xeon).", "r²SCAN+rVV10 points of a first look at a cluster (first steps chosen on PET-MAD-S v1.6.0, corrected to them), in the DFT code, 6 runs (115 atoms): 116 to 381 s each on 8 vCPUs (AMD EPYC, AMD EPYC 9755, Intel Xeon).", "r²SCAN+rVV10 points of a first look at a cluster (first steps chosen on PET-OMat-S v1.0.0, corrected to them), in the DFT code, 6 runs (115 atoms): 114 to 404 s each on 8 vCPUs (AMD EPYC, AMD EPYC 9755, Intel Xeon).", "r²SCAN+rVV10 points that relax a cluster, in the DFT code, 2 runs (115 atoms): 129 to 144 s each on 8 vCPUs (Intel Xeon).", "r²SCAN+rVV10 points that relax a cluster (first steps chosen on PET-MAD-S v1.6.0, corrected to them), in the DFT code, 4 runs (115 atoms): 77 to 349 s each on 8 vCPUs (AMD EPYC, Intel Xeon).", "r²SCAN+rVV10 points that relax a cluster (first steps chosen on PET-OMat-S v1.0.0, corrected to them), in the DFT code, 3 runs (115 atoms): 157 to 781 s each on 8 vCPUs (AMD EPYC, Intel Xeon).", "r²SCAN+rVV10 points that relax a cluster, with the search for lower states, in the DFT code (115 atoms): 184 s on 16 vCPUs (AMD EPYC).", "r²SCAN+rVV10 points that relax a cluster, with the search for lower states (first steps chosen on PET-MAD-S v1.6.0, corrected to them), in the DFT code (115 atoms): 196 s on 16 vCPUs (AMD EPYC).", "PBEsol points that relax a cluster, with the search for lower states, in the DFT code (115 atoms): 206 s on 16 vCPUs (AMD EPYC).", "rev-vdW-DF2 points that relax a cluster, with the search for lower states, in the DFT code (115 atoms): 310 s on 16 vCPUs (Intel Xeon).", "r²SCAN+rVV10 single points of a cluster lifted off its slab, with the search for lower states, in the DFT code (3 atoms): 51 s on 8 vCPUs (AMD EPYC)."]}